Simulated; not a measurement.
{"formula": "Ca2Ga", "space_group": "P-62m", "property": "Bader charges", "method": {"name": "r²SCAN, with Bader's analysis of the density", "program": "our DFT code", "known_error": "In our tests on over 100 crystals, our DFT code's and VASP's mean charges of an element differed by 0.01 e in the median, and by about 0.3 e at most, in perchlorates, where our DFT code's match a calculation with all the electrons."}, "notes": ["Sites are numbered by element in the order of the structure's list, and are given only where an element's atoms differ by 0.05 e or more.", "A Bader charge is not an oxidation state: in a salt it's usually smaller, and in an alloy it also counts how the atoms share the space.", "Our own script averages the atoms' charges, and gives any maximum of the density on a bond between two like atoms of a non-metal or metalloid to those atoms.", "Electrons between the atoms, as in an electride, count as an atom's unless the density has a maximum there."], "caution": "The crystal's structure or ground state is in some doubt; see the notes after the results.", "structure": {"cell": {"a": 8.633, "c": 4.16}, "sites": [["Ca", "3f", 0.4046, 0, 0], ["Ca", "3g", 0.7414, 0, 0.5], ["Ga", "1a", 0, 0, 0], ["Ga", "2d", "1/3", "2/3", 0.5]], "relaxed_in": "r²SCAN", "starting_structure": "a guess, made by putting other elements into another crystal's structure, and relaxing or resizing it with learned potentials"}, "values": {"mean_charges_e": {"Ca": 1.26, "Ga": -2.51}, "charges_of_unlike_sites_e": {"Ga1": -2.7, "Ga2": -2.42}, "mean_basin_volumes_Å3": {"Ca": 17.7, "Ga": 54.0}}, "ground_state": {"method": "r²SCAN", "program": "our DFT code", "energy_above_hull_meV_per_atom": 47, "magnetic_order": "none"}, "repeats": [{"of": "Bader's analysis", "report": ["The program critic2 divided VASP's r²SCAN density of our DFT code's structure among the atoms by Bader's method.", "Bader charges, in e, as each element's mean: Ca +1.25 and Ga −2.50.", "Where an element's atoms differ, their charges by site are: Ga1 −2.68 and Ga2 −2.40."]}], "notes_on_the_results": {"notes": ["The remaining notes are on the crystal's structure and ground state.", "Another structure of this formula, one built by analogy with a form of Ca₂In, in space group Pnma, lies 25 meV per atom below the crystal."]}, "run_times": {"this_property": ["Our DFT code, r²SCAN single point with Bader charges (9 atoms, 432 k-points): 47 s on 4 vCPUs (Intel Xeon)."]}}